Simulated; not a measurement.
{"series": "Clusters of 6 atoms on α-cristobalite SiO₂(101) with 4.9 single silanols per nm²", "what_changes": "the metal", "about": "These values are gathered from the members' own records, and the series may have further members that aren't given here. A pair of members is compared in the methods that have both. The methods disagree on it if two put it in opposite orders, each by more than any stated margin, and it's otherwise too close to tell if one is within that margin. Signs are counted likewise. A percentage is null where the mean size is within the margin. Agreement between methods doesn't show that they're right.", "quantities": [{"quantity": "heaped less flat, for the whole cluster (positive if flat is lower), in eV", "methods_and_checks": ["Slab DFT in our DFT code, on the lowest flat and heaped clusters that a search with learned potentials and DFT found. Each semilocal method relaxed those, and any hybrid's or VASP's values are single points. A positive binding is a gain. One that breaks or much stretches a bond of the slab counts as reacted, and is used only where no other was found, or where most clusters react. A cluster is heaped if an atom sits on top of others, or stands over 1.2 Å above one and clearly further from the slab, so an upright one counts. Any other is called flat, and can be tilted, puckered or even three-dimensional. Either may be a saddle. This method missed our own marks against measurements. In r²SCAN+rVV10, dimers' binding on metals had a median error of 47% (0.09 eV; always guessing the measured median gives 34%), too strong in 6 of 14, with the right sign in 10 of 11 changes over 0.1 eV. Lone atoms' binding, nearly all on metals, had a median error of 26% (0.53 eV; always guessing the measured median gives 15%), too strong in 21 of 26, with the right sign in 48 of 62 changes over 0.1 eV. Whether the flat cluster of six is the lower gave the observed wetting in 50 of 59 pairs, and wrongly said 'wets' in 9 and 'does not wet' in 0, while guessing that metals alone are wetted gets 50. No nitride, silica or passivated face was among these. The search can miss a form's lowest cluster, and the slab, its mesh or a sheet's cell can be too small. A search of twice the effort from another seed, on 25 random pairs whose surface mostly stays intact, ended over 0.1 eV lower for 8 of 129 structures and as much higher for 1 (by at most 1.2 eV, or 11% of that one's binding against free atoms). It found 6 forms that the first hadn't, and missed 3. With a denser mesh (and a metal one layer thicker) or a wider sheet, the binding per atom of 12 clusters of four against free atoms moved by at most 0.09 eV (2%). Heaped less flat moved by at most 0.11 eV (10% of its mean size), but for one case whose new search missed the lowest heap, by 2.0 eV."], "members": [{"member": "Ag", "note": "Its flat form's atoms differ in height by 0.8 Å, so that form isn't a level layer.", "r²SCAN+rVV10": -0.02, "rev-vdW-DF2": -0.05, "HSE06+D3(BJ)": -0.05}, {"member": "Al", "note": "Its flat form's atoms differ in height by 0.9 Å, so that form isn't a level layer. A reacted structure lies 1.3 eV lower in r²SCAN+rVV10. Its own record lists doubts.", "r²SCAN+rVV10": -0.9, "PBEsol": -0.91, "rev-vdW-DF2": -0.66, "HSE06+D3(BJ)": -0.88}, {"member": "Au", "note": "Its flat form's atoms differ in height by 1.1 Å, so that form isn't a level layer.", "r²SCAN+rVV10": -0.5, "PBEsol": -0.52, "rev-vdW-DF2": -0.42, "HSE06+D3(BJ)": -0.43}, {"member": "Cu", "note": "Its flat form's atoms differ in height by 1.1 Å, so that form isn't a level layer. Its own record lists doubts.", "r²SCAN+rVV10": -0.37, "HSE06+D3(BJ)": -0.26}, {"member": "In", "note": "Its flat form's atoms differ in height by 1.1 Å, so that form isn't a level layer. Its own record lists doubts.", "r²SCAN+rVV10": -0.22, "PBEsol": -0.2, "rev-vdW-DF2": -0.15, "HSE06+D3(BJ)": -0.13}, {"member": "Ir", "note": "Its flat form's atoms differ in height by 1.3 Å, so that form isn't a level layer. A reacted structure lies 1.1 eV lower in r²SCAN+rVV10. Its own record lists doubts.", "r²SCAN+rVV10": -1.01, "HSE06+D3(BJ)": -1.07}, {"member": "Mg", "note": "Its flat form's atoms differ in height by 0.8 Å, so that form isn't a level layer. Its own record lists doubts.", "r²SCAN+rVV10": -0.86, "PBEsol": -0.73, "rev-vdW-DF2": -0.61, "HSE06+D3(BJ)": -0.75}, {"member": "Nb", "note": "Its flat form's atoms differ in height by 1.1 Å, so that form isn't a level layer. A reacted structure lies 4.8 eV lower in r²SCAN+rVV10. Its own record lists doubts.", "r²SCAN+rVV10": -2.74, "PBEsol": -2.62, "rev-vdW-DF2": -2.59, "HSE06+D3(BJ)": -2.8}, {"member": "Re", "note": "A reacted structure lies 2.2 eV lower in r²SCAN+rVV10. Its own record lists doubts.", "r²SCAN+rVV10": -4.41, "HSE06+D3(BJ)": -4.28}, {"member": "Ru", "note": "Its flat form's atoms differ in height by 1.1 Å, so that form isn't a level layer. A reacted structure lies 1.1 eV lower in r²SCAN+rVV10. Its own record lists doubts.", "r²SCAN+rVV10": -3.88, "rev-vdW-DF2": -3.82, "HSE06+D3(BJ)": -3.29}, {"member": "Sb", "note": "Its flat form's atoms differ in height by 1.8 Å, so that form isn't a level layer.", "r²SCAN+rVV10": -1.96, "PBEsol": -2.0, "rev-vdW-DF2": -1.73, "HSE06+D3(BJ)": -2.06}, {"member": "Sn", "note": "Its flat form's atoms differ in height by 1.8 Å, so that form isn't a level layer. Its own record lists doubts.", "r²SCAN+rVV10": -1.41, "PBEsol": -1.5, "rev-vdW-DF2": -1.33, "HSE06+D3(BJ)": -1.32}, {"member": "Ta", "note": "Its flat form's atoms differ in height by 0.9 Å, so that form isn't a level layer. A reacted structure lies 6.1 eV lower in r²SCAN+rVV10. Its own record lists doubts.", "r²SCAN+rVV10": -3.95, "HSE06+D3(BJ)": -4.03}, {"member": "Zn", "note": "Its flat form's atoms differ in height by 1.5 Å, so that form isn't a level layer. Its own record lists doubts.", "r²SCAN+rVV10": -0.27, "PBEsol": -0.29, "rev-vdW-DF2": -0.22, "HSE06+D3(BJ)": -0.28}], "agreement": {"margin": 0.05, "all methods": {"on_each_member's_sign": {"agree": 13, "disagree": 0, "too_close_to_tell": 1}, "on_each_pair's_order": {"agree": 88, "disagree": 0, "too_close_to_tell": 3}}, "HSE06+D3(BJ) against r²SCAN+rVV10": {"on_each_member's_sign": {"agree": 13, "disagree": 0, "too_close_to_tell": 1}, "on_each_pair's_order": {"agree": 88, "disagree": 0, "too_close_to_tell": 3}, "mean_difference": 0.0621, "mean_absolute_difference_as_percent_of_the_mean_size": 6.9, "mean_absolute_difference_in_changes_between_members_as_percent_of_their_mean_size": 9.6}, "rev-vdW-DF2 against r²SCAN+rVV10": {"on_each_member's_sign": {"agree": 9, "disagree": 0, "too_close_to_tell": 1}, "on_each_pair's_order": {"agree": 43, "disagree": 0, "too_close_to_tell": 2}, "mean_difference": 0.118, "mean_absolute_difference_as_percent_of_the_mean_size": 9.7, "mean_absolute_difference_in_changes_between_members_as_percent_of_their_mean_size": 7.8}, "PBEsol against r²SCAN+rVV10": {"on_each_member's_sign": {"agree": 8, "disagree": 0}, "on_each_pair's_order": {"agree": 26, "disagree": 0, "too_close_to_tell": 2}, "mean_difference": 0.0112, "mean_absolute_difference_as_percent_of_the_mean_size": 5.1, "mean_absolute_difference_in_changes_between_members_as_percent_of_their_mean_size": 8.6}}}, {"quantity": "binding per atom, against lone adatoms, in eV", "methods_and_checks": ["Slab DFT in our DFT code, on the lowest flat and heaped clusters that a search with learned potentials and DFT found. Each semilocal method relaxed those, and any hybrid's or VASP's values are single points. A positive binding is a gain. One that breaks or much stretches a bond of the slab counts as reacted, and is used only where no other was found, or where most clusters react. A cluster is heaped if an atom sits on top of others, or stands over 1.2 Å above one and clearly further from the slab, so an upright one counts. Any other is called flat, and can be tilted, puckered or even three-dimensional. Either may be a saddle. This method missed our own marks against measurements. In r²SCAN+rVV10, dimers' binding on metals had a median error of 47% (0.09 eV; always guessing the measured median gives 34%), too strong in 6 of 14, with the right sign in 10 of 11 changes over 0.1 eV. Lone atoms' binding, nearly all on metals, had a median error of 26% (0.53 eV; always guessing the measured median gives 15%), too strong in 21 of 26, with the right sign in 48 of 62 changes over 0.1 eV. Whether the flat cluster of six is the lower gave the observed wetting in 50 of 59 pairs, and wrongly said 'wets' in 9 and 'does not wet' in 0, while guessing that metals alone are wetted gets 50. No nitride, silica or passivated face was among these. The search can miss a form's lowest cluster, and the slab, its mesh or a sheet's cell can be too small. A search of twice the effort from another seed, on 25 random pairs whose surface mostly stays intact, ended over 0.1 eV lower for 8 of 129 structures and as much higher for 1 (by at most 1.2 eV, or 11% of that one's binding against free atoms). It found 6 forms that the first hadn't, and missed 3. With a denser mesh (and a metal one layer thicker) or a wider sheet, the binding per atom of 12 clusters of four against free atoms moved by at most 0.09 eV (2%). Heaped less flat moved by at most 0.11 eV (10% of its mean size), but for one case whose new search missed the lowest heap, by 2.0 eV."], "members": [{"member": "Ag", "note": "Its flat form's atoms differ in height by 0.8 Å, so that form isn't a level layer.", "r²SCAN+rVV10": 1.41, "PBEsol": 1.55, "rev-vdW-DF2": 1.39, "HSE06+D3(BJ)": 1.32}, {"member": "Al", "note": "Its flat form's atoms differ in height by 0.9 Å, so that form isn't a level layer. A reacted structure lies 1.3 eV lower in r²SCAN+rVV10. Its own record lists doubts.", "r²SCAN+rVV10": 1.58, "PBEsol": 1.57, "rev-vdW-DF2": 1.38, "HSE06+D3(BJ)": 1.41}, {"member": "Au", "note": "Its flat form's atoms differ in height by 1.1 Å, so that form isn't a level layer.", "r²SCAN+rVV10": 1.88, "PBEsol": 1.93, "rev-vdW-DF2": 1.79, "HSE06+D3(BJ)": 1.79}, {"member": "Co", "note": "Its flat form's atoms differ in height by 1.1 Å, so that form isn't a level layer. A reacted structure lies 0.5 eV lower in r²SCAN+rVV10. Its own record lists doubts.", "r²SCAN+rVV10": 1.82, "PBEsol": 2.68, "rev-vdW-DF2": 2.35, "HSE06+D3(BJ)": 1.15}, {"member": "Cu", "note": "Its flat form's atoms differ in height by 1.1 Å, so that form isn't a level layer. Its own record lists doubts.", "r²SCAN+rVV10": 1.66, "PBEsol": 1.76, "rev-vdW-DF2": 1.61, "HSE06+D3(BJ)": 1.51}, {"member": "Fe", "note": "A reacted structure lies 1.0 eV lower in r²SCAN+rVV10. Its own record lists doubts.", "r²SCAN+rVV10": 1.86, "PBEsol": 2.49, "rev-vdW-DF2": 2.16, "HSE06+D3(BJ)": 1.21}, {"member": "In", "note": "Its flat form's atoms differ in height by 1.1 Å, so that form isn't a level layer. Its own record lists doubts.", "r²SCAN+rVV10": 1.06, "PBEsol": 1.19, "rev-vdW-DF2": 1.02, "HSE06+D3(BJ)": 0.95}, {"member": "Ir", "note": "Its flat form's atoms differ in height by 1.3 Å, so that form isn't a level layer. A reacted structure lies 1.1 eV lower in r²SCAN+rVV10. Its own record lists doubts.", "r²SCAN+rVV10": 3.0, "PBEsol": 2.99, "rev-vdW-DF2": 3.08, "HSE06+D3(BJ)": 2.71}, {"member": "Mg", "note": "Its flat form's atoms differ in height by 0.8 Å, so that form isn't a level layer. Its own record lists doubts.", "r²SCAN+rVV10": 0.53, "PBEsol": 0.47, "rev-vdW-DF2": 0.31, "HSE06+D3(BJ)": 0.36}, {"member": "Mn", "note": "Its flat form's atoms differ in height by 1.1 Å, so that form isn't a level layer. A reacted structure lies 1.7 eV lower in r²SCAN+rVV10. Its own record lists doubts.", "r²SCAN+rVV10": 1.08, "PBEsol": 1.55, "rev-vdW-DF2": 1.28, "HSE06+D3(BJ)": 0.59}, {"member": "Mo", "note": "A reacted structure lies 2.2 eV lower in r²SCAN+rVV10. Its own record lists doubts.", "r²SCAN+rVV10": 2.59, "PBEsol": 3.85, "rev-vdW-DF2": 3.56, "HSE06+D3(BJ)": 2.31}, {"member": "Nb", "note": "Its flat form's atoms differ in height by 1.1 Å, so that form isn't a level layer. A reacted structure lies 4.8 eV lower in r²SCAN+rVV10. Its own record lists doubts.", "r²SCAN+rVV10": 3.07, "PBEsol": 4.02, "rev-vdW-DF2": 3.76, "HSE06+D3(BJ)": 2.96}, {"member": "Ni", "note": "A reacted structure lies 1.4 eV lower in r²SCAN+rVV10. Its own record lists doubts.", "r²SCAN+rVV10": 1.53, "PBEsol": 1.2, "rev-vdW-DF2": 1.31, "HSE06+D3(BJ)": 1.38}, {"member": "Pd", "note": "Its own record lists doubts.", "r²SCAN+rVV10": 1.04, "PBEsol": 0.89, "rev-vdW-DF2": 1.06, "HSE06+D3(BJ)": 0.88}, {"member": "Re", "note": "A reacted structure lies 2.2 eV lower in r²SCAN+rVV10. Its own record lists doubts.", "r²SCAN+rVV10": 4.11, "PBEsol": 5.01, "rev-vdW-DF2": 4.54, "HSE06+D3(BJ)": 3.53}, {"member": "Rh", "note": "Its own record lists doubts.", "r²SCAN+rVV10": 1.9, "PBEsol": 2.07, "rev-vdW-DF2": 2.08, "HSE06+D3(BJ)": 1.61}, {"member": "Ru", "note": "Its flat form's atoms differ in height by 1.1 Å, so that form isn't a level layer. A reacted structure lies 1.1 eV lower in r²SCAN+rVV10. Its own record lists doubts.", "r²SCAN+rVV10": 2.85, "rev-vdW-DF2": 3.32, "HSE06+D3(BJ)": 2.44}, {"member": "Sb", "note": "Its flat form's atoms differ in height by 1.8 Å, so that form isn't a level layer.", "r²SCAN+rVV10": 2.14, "PBEsol": 2.57, "rev-vdW-DF2": 2.28, "HSE06+D3(BJ)": 2.13}, {"member": "Sn", "note": "Its flat form's atoms differ in height by 1.8 Å, so that form isn't a level layer. Its own record lists doubts.", "r²SCAN+rVV10": 2.01, "PBEsol": 2.22, "rev-vdW-DF2": 2.05, "HSE06+D3(BJ)": 2.0}, {"member": "Ta", "note": "Its flat form's atoms differ in height by 0.9 Å, so that form isn't a level layer. A reacted structure lies 6.1 eV lower in r²SCAN+rVV10. Its own record lists doubts.", "r²SCAN+rVV10": 4.01, "HSE06+D3(BJ)": 3.83}, {"member": "Ti", "note": "A reacted structure lies 7.1 eV lower in r²SCAN+rVV10. Its own record lists doubts.", "r²SCAN+rVV10": 1.96, "PBEsol": 2.46, "rev-vdW-DF2": 2.2, "HSE06+D3(BJ)": 1.61}, {"member": "W", "note": "A reacted structure lies 4.2 eV lower in r²SCAN+rVV10. In PBEsol and rev-vdW-DF2 a structure is from another search. Its own record lists doubts.", "r²SCAN+rVV10": 4.27, "rev-vdW-DF2": 4.82, "HSE06+D3(BJ)": 4.12}, {"member": "Zn", "note": "Its flat form's atoms differ in height by 1.5 Å, so that form isn't a level layer. Its own record lists doubts.", "r²SCAN+rVV10": 0.34, "PBEsol": 0.37, "rev-vdW-DF2": 0.14, "HSE06+D3(BJ)": 0.1}], "agreement": {"margin": 0.04, "all methods": {"on_each_member's_sign": {"agree": 23, "disagree": 0}, "on_each_pair's_order": {"agree": 216, "disagree": 28, "too_close_to_tell": 9}}, "HSE06+D3(BJ) against r²SCAN+rVV10": {"on_each_member's_sign": {"agree": 23, "disagree": 0}, "on_each_pair's_order": {"agree": 234, "disagree": 10, "too_close_to_tell": 9}, "mean_difference": -0.252, "mean_absolute_difference_as_percent_of_the_mean_size": 12.2, "mean_absolute_difference_in_changes_between_members_as_percent_of_their_mean_size": 17.4}, "rev-vdW-DF2 against r²SCAN+rVV10": {"on_each_member's_sign": {"agree": 22, "disagree": 0}, "on_each_pair's_order": {"agree": 209, "disagree": 11, "too_close_to_tell": 11}, "mean_difference": 0.173, "mean_absolute_difference_as_percent_of_the_mean_size": 13.5, "mean_absolute_difference_in_changes_between_members_as_percent_of_their_mean_size": 32.6}, "PBEsol against r²SCAN+rVV10": {"on_each_member's_sign": {"agree": 20, "disagree": 0}, "on_each_pair's_order": {"agree": 168, "disagree": 10, "too_close_to_tell": 12}, "mean_difference": 0.314, "mean_absolute_difference_as_percent_of_the_mean_size": 20.2, "mean_absolute_difference_in_changes_between_members_as_percent_of_their_mean_size": 48.7}}}, {"quantity": "energy per atom over the bulk metal, in eV", "methods_and_checks": ["Slab DFT in our DFT code, on the lowest flat and heaped clusters that a search with learned potentials and DFT found. Each semilocal method relaxed those, and any hybrid's or VASP's values are single points. A positive binding is a gain. One that breaks or much stretches a bond of the slab counts as reacted, and is used only where no other was found, or where most clusters react. A cluster is heaped if an atom sits on top of others, or stands over 1.2 Å above one and clearly further from the slab, so an upright one counts. Any other is called flat, and can be tilted, puckered or even three-dimensional. Either may be a saddle. This method missed our own marks against measurements. In r²SCAN+rVV10, dimers' binding on metals had a median error of 47% (0.09 eV; always guessing the measured median gives 34%), too strong in 6 of 14, with the right sign in 10 of 11 changes over 0.1 eV. Lone atoms' binding, nearly all on metals, had a median error of 26% (0.53 eV; always guessing the measured median gives 15%), too strong in 21 of 26, with the right sign in 48 of 62 changes over 0.1 eV. Whether the flat cluster of six is the lower gave the observed wetting in 50 of 59 pairs, and wrongly said 'wets' in 9 and 'does not wet' in 0, while guessing that metals alone are wetted gets 50. No nitride, silica or passivated face was among these. The search can miss a form's lowest cluster, and the slab, its mesh or a sheet's cell can be too small. A search of twice the effort from another seed, on 25 random pairs whose surface mostly stays intact, ended over 0.1 eV lower for 8 of 129 structures and as much higher for 1 (by at most 1.2 eV, or 11% of that one's binding against free atoms). It found 6 forms that the first hadn't, and missed 3. With a denser mesh (and a metal one layer thicker) or a wider sheet, the binding per atom of 12 clusters of four against free atoms moved by at most 0.09 eV (2%). Heaped less flat moved by at most 0.11 eV (10% of its mean size), but for one case whose new search missed the lowest heap, by 2.0 eV."], "members": [{"member": "Ag", "note": "Its flat form's atoms differ in height by 0.8 Å, so that form isn't a level layer.", "r²SCAN+rVV10": 1.35, "PBEsol": 1.31, "rev-vdW-DF2": 1.15}, {"member": "Al", "note": "Its flat form's atoms differ in height by 0.9 Å, so that form isn't a level layer. A reacted structure lies 1.3 eV lower in r²SCAN+rVV10. Its own record lists doubts.", "r²SCAN+rVV10": 1.44, "PBEsol": 1.44, "rev-vdW-DF2": 1.27}, {"member": "Au", "note": "Its flat form's atoms differ in height by 1.1 Å, so that form isn't a level layer.", "r²SCAN+rVV10": 1.4, "PBEsol": 1.35, "rev-vdW-DF2": 1.22}, {"member": "Co", "note": "Its flat form's atoms differ in height by 1.1 Å, so that form isn't a level layer. A reacted structure lies 0.5 eV lower in r²SCAN+rVV10. Its own record lists doubts.", "r²SCAN+rVV10": 2.23, "PBEsol": 2.33, "rev-vdW-DF2": 2.17}, {"member": "Cu", "note": "Its flat form's atoms differ in height by 1.1 Å, so that form isn't a level layer. Its own record lists doubts.", "r²SCAN+rVV10": 1.74, "PBEsol": 1.69, "rev-vdW-DF2": 1.5}, {"member": "Fe", "note": "A reacted structure lies 1.0 eV lower in r²SCAN+rVV10. Its own record lists doubts.", "r²SCAN+rVV10": 2.22, "PBEsol": 2.4, "rev-vdW-DF2": 2.21}, {"member": "Ir", "note": "Its flat form's atoms differ in height by 1.3 Å, so that form isn't a level layer. A reacted structure lies 1.1 eV lower in r²SCAN+rVV10. Its own record lists doubts.", "r²SCAN+rVV10": 3.26, "PBEsol": 3.27, "rev-vdW-DF2": 3.1}, {"member": "Mg", "note": "Its flat form's atoms differ in height by 0.8 Å, so that form isn't a level layer. Its own record lists doubts.", "r²SCAN+rVV10": 1.09, "PBEsol": 1.06, "rev-vdW-DF2": 0.89}, {"member": "Mo", "note": "A reacted structure lies 2.2 eV lower in r²SCAN+rVV10. Its own record lists doubts.", "r²SCAN+rVV10": 3.02, "PBEsol": 2.97, "rev-vdW-DF2": 2.86}, {"member": "Nb", "note": "Its flat form's atoms differ in height by 1.1 Å, so that form isn't a level layer. A reacted structure lies 4.8 eV lower in r²SCAN+rVV10. Its own record lists doubts.", "r²SCAN+rVV10": 2.65, "PBEsol": 2.64, "rev-vdW-DF2": 2.55}, {"member": "Ni", "note": "A reacted structure lies 1.4 eV lower in r²SCAN+rVV10. Its own record lists doubts.", "r²SCAN+rVV10": 2.14, "PBEsol": 2.24, "rev-vdW-DF2": 2.07}, {"member": "Pd", "note": "Its own record lists doubts.", "r²SCAN+rVV10": 1.94, "PBEsol": 1.95, "rev-vdW-DF2": 1.81}, {"member": "Re", "note": "A reacted structure lies 2.2 eV lower in r²SCAN+rVV10. Its own record lists doubts.", "r²SCAN+rVV10": 3.42, "PBEsol": 3.43, "rev-vdW-DF2": 3.28}, {"member": "Rh", "note": "Its own record lists doubts.", "r²SCAN+rVV10": 2.62, "PBEsol": 2.77, "rev-vdW-DF2": 2.6}, {"member": "Ru", "note": "Its flat form's atoms differ in height by 1.1 Å, so that form isn't a level layer. A reacted structure lies 1.1 eV lower in r²SCAN+rVV10. Its own record lists doubts.", "r²SCAN+rVV10": 3.06, "rev-vdW-DF2": 2.97}, {"member": "Ta", "note": "Its flat form's atoms differ in height by 0.9 Å, so that form isn't a level layer. A reacted structure lies 6.1 eV lower in r²SCAN+rVV10. Its own record lists doubts.", "r²SCAN+rVV10": 3.08, "PBEsol": 2.98, "rev-vdW-DF2": 2.86}, {"member": "Ti", "note": "A reacted structure lies 7.1 eV lower in r²SCAN+rVV10. Its own record lists doubts.", "r²SCAN+rVV10": 1.97, "PBEsol": 2.02, "rev-vdW-DF2": 1.95}, {"member": "W", "note": "A reacted structure lies 4.2 eV lower in r²SCAN+rVV10. In PBEsol and rev-vdW-DF2 a structure is from another search. Its own record lists doubts.", "r²SCAN+rVV10": 3.6, "PBEsol": 3.44, "rev-vdW-DF2": 3.31}, {"member": "Zn", "note": "Its flat form's atoms differ in height by 1.5 Å, so that form isn't a level layer. Its own record lists doubts.", "r²SCAN+rVV10": 1.19, "PBEsol": 1.15, "rev-vdW-DF2": 0.84}], "agreement": {"margin": 0.04, "all methods": {"on_each_member's_sign": {"agree": 19, "disagree": 0}, "on_each_pair's_order": {"agree": 161, "disagree": 1, "too_close_to_tell": 9}}, "rev-vdW-DF2 against r²SCAN+rVV10": {"on_each_member's_sign": {"agree": 19, "disagree": 0}, "on_each_pair's_order": {"agree": 162, "disagree": 1, "too_close_to_tell": 8}, "mean_difference": -0.148, "mean_absolute_difference_as_percent_of_the_mean_size": 6.5, "mean_absolute_difference_in_changes_between_members_as_percent_of_their_mean_size": 11.3}, "PBEsol against r²SCAN+rVV10": {"on_each_member's_sign": {"agree": 18, "disagree": 0}, "on_each_pair's_order": {"agree": 146, "disagree": 0, "too_close_to_tell": 7}, "mean_difference": 0.00444, "mean_absolute_difference_as_percent_of_the_mean_size": 2.8, "mean_absolute_difference_in_changes_between_members_as_percent_of_their_mean_size": 10.2}}}]}